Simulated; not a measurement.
{"property": "segregation of a dopant, solute or vacancy to a planar fault", "host": "SiC", "host_structure": "4H", "fault": "stacking fault (4,1) on (0 0 0 1)", "guest": "N on a site of C, at a charge of +1", "series": ["Guests on sites of C at the stacking fault (4,1) on (0 0 0 1) in 4H-SiC"], "definition": "A segregation energy is that of the cell with the guest at a site, less that with it at the reference, 10.4 Å from the fault's middle. A negative one means that the fault binds the guest. The fault's numbers are Zhdanov's, counted towards the Si face. The cell has a uniform background of opposite charge, and no free carriers. The record is for this charge alone, which needn't be the stable one. The fault is polar: in r²SCAN an electron's potential energy steps by −0.068 eV across it, as the height rises towards the cation face. So a positive guest lies 0.068 eV higher anywhere above the fault, until free carriers screen the step. Its energies are shifted to count from the crystal on the other side, with the repeated cell's own field taken out. Every method takes r²SCAN's step, so they agree more than they otherwise would. The perfect crystal has two unlike sites, and the reference is the lower, which is hexagonal. Far from the fault the cubic one lies 0.053 eV higher in r²SCAN, and that much of such a site's energy isn't the fault's doing.", "method": "r²SCAN in VASP 6.6.1, with plane waves and PAW, in a fixed periodic cell of 216 sites, in which the faults lie 23 Å apart and the guest 10.7 Å from its images. The learned potential PET-MAD, which knows no charge, relaxed 24 starts, with the guest or its neighbours pushed off each site. r²SCAN relaxed every atom, from each ideal site, shaken and without symmetry. It took the PAW files C, Si and N, and our own optimiser moved the atoms. Any Bader charges are critic2's, on VASP's grid, and any moments are within the PAW spheres. The plane waves had a cutoff of 500 eV, with Gaussian smearing of 0.01 eV, and energies are taken to zero width. The k-mesh was 2×2×1, shifted off Γ. Each final structure was run with and without spin, unless it had closed shells and a gap of over 0.4 eV, and the lower state kept. HSE06 and PBEsol repeated the main sites as single points on r²SCAN's structures, at 500 and 500 eV. The structures were scaled by 1.001 for PBEsol, which brings the pure host to that functional's own volume. HSE06 began from r²SCAN's spin, at the one k-point (¼, ¼, ¼) and with a coarser grid for the orbitals, and its energies add r²SCAN's change from those to its own mesh and grid. There is no spin–orbit coupling, and no vibration or temperature. Neighbours are listed out to 2.30 Å, or to 1.22 times the nearest one's distance if that is more. The clean fault's and the perfect crystal's values are from smaller cells, with their own meshes and cutoffs. VASP's warning BRMIX is harmless where it comes from starting a charged cell with neutral atoms' densities.", "known_errors": "No segregation energy has been checked against a measurement. Wider or longer cells moved ten guests' energies by 0.003 eV (3%) on average, and at most by 0.019. A search with about three times the starts, and harder shakes, changed one of 32 cases drawn at random by over 0.01 eV: an interstitial H, by 0.08. None of those guests had a lone pair. Any checks and tests that are quoted were made in another program, our DFT code, on like cells. On 33 cases in semiconductors, the two programs' segregation energies differed on average by 0.005 eV (2%) in r²SCAN and 0.004 (2%) in HSE06, and at most by 0.04 of 1.5 eV.", "segregation_energy_on_the_site_nearest_the_fault's_middle_eV": {"r2SCAN": 0.093, "HSE06": 0.095, "PBEsol": 0.089}, "agreement": "The methods agree on the sign. They span 0.006, or 6% of their mean size.", "lowest_site_near_the_fault": {"height_ang": -2.83, "segregation_energy_eV": {"r2SCAN": 0.037, "HSE06": 0.036, "PBEsol": 0.035}}, "sites": [{"height_ang": -0.32, "segregation_energy_eV": {"r2SCAN": 0.093, "HSE06": 0.095, "PBEsol": 0.089}, "r2SCAN": {"without_the_guest": {"stacking": "cubic", "neighbours_ang": "3 Si at 1.883, 1 Si at 1.888"}, "neighbours_ang": "3 Si at 1.906, 1 Si at 1.918", "move_off_the_site_ang": 0.0, "bader_charge_e": -2.3, "gap_on_a_mesh_that_misses_the_band_edges_eV": 2.16}}, {"height_ang": 2.19, "segregation_energy_eV": {"r2SCAN": 0.173, "HSE06": 0.178, "PBEsol": 0.169}, "r2SCAN": {"without_the_guest": {"stacking": "cubic", "neighbours_ang": "4 Si at 1.886"}, "neighbours_ang": "3 Si at 1.908, 1 Si at 1.916", "move_off_the_site_ang": 0.0, "bader_charge_e": -2.3, "gap_on_a_mesh_that_misses_the_band_edges_eV": 2.22}}, {"height_ang": -2.83, "segregation_energy_eV": {"r2SCAN": 0.037, "HSE06": 0.036, "PBEsol": 0.035}, "r2SCAN": {"without_the_guest": {"stacking": "cubic", "neighbours_ang": "3 Si at 1.883, 1 Si at 1.888"}, "neighbours_ang": "3 Si at 1.907, 1 Si at 1.918", "move_off_the_site_ang": 0.0, "bader_charge_e": -2.3, "gap_on_a_mesh_that_misses_the_band_edges_eV": 2.22}}, {"height_ang": 4.72, "segregation_energy_eV": {"r2SCAN": 0.147}, "r2SCAN": {"without_the_guest": {"stacking": "hexagonal", "neighbours_ang": "3 Si at 1.884, 1 Si at 1.893"}, "neighbours_ang": "3 Si at 1.909, 1 Si at 1.916", "move_off_the_site_ang": 0.0, "bader_charge_e": -2.3, "gap_on_a_mesh_that_misses_the_band_edges_eV": 2.39}}, {"height_ang": 9.75, "segregation_energy_eV": {"r2SCAN": 0.121}, "r2SCAN": {"without_the_guest": {"stacking": "cubic", "neighbours_ang": "4 Si at 1.885"}, "neighbours_ang": "3 Si at 1.909, 1 Si at 1.916", "move_off_the_site_ang": 0.0, "bader_charge_e": -2.3, "gap_on_a_mesh_that_misses_the_band_edges_eV": 2.57}}, {"height_ang": -10.38, "role": "the reference", "stands_at_eV": 0.0, "r2SCAN": {"without_the_guest": {"stacking": "hexagonal", "neighbours_ang": "3 Si at 1.882, 1 Si at 1.893"}, "neighbours_ang": "3 Si at 1.907, 1 Si at 1.918", "move_off_the_site_ang": 0.0, "bader_charge_e": -2.3, "gap_on_a_mesh_that_misses_the_band_edges_eV": 2.62}}], "clean_fault_r2SCAN": {"energy_mJ_per_m2": 15.2, "expansion_along_the_normal_ang": -0.001, "volume_for_each_site_ang3": 10.31}, "perfect_crystal_r2SCAN": {"space_group": "P6_3mc (186)", "unstrained_cell_to_which_the_indices_refer": {"a_ang": 3.076, "b_ang": 3.076, "c_ang": 10.071, "alpha": 90.0, "beta": 90.0, "gamma": 120.0}, "bulk_modulus_at_fixed_shape_and_sites_GPa": 228, "unstrained_gap_on_its_own_denser_mesh_eV": 2.61}, "structures_r2SCAN": {"about": "The atoms are those nearest the guest, in Å from it, with z along the fault's normal.", "cell_ang": [[9.228, -5.328, 0.0], [0.0, 10.655, 0.0], [0.0, 0.0, 22.658]], "at_a_height_of_-0.32_ang": ["N 0.000 0.000 0.000", "Si 1.557 0.899 0.633", "Si 0.000 -1.798 0.633", "Si -1.557 0.899 0.633", "Si 0.000 0.000 -1.918", "C 1.526 0.881 2.497", "C 0.000 -1.761 2.497", "C -1.525 0.881 2.497", "C 1.526 2.650 -0.005", "C 3.058 -0.003 -0.005", "C -1.532 -2.646 -0.005", "C 1.532 -2.647 -0.005", "C -3.058 -0.003 -0.005", "C -1.526 2.650 -0.005", "C -1.532 -0.884 -2.498", "C 1.531 -0.884 -2.498", "C 0.000 1.769 -2.498"], "at_the_reference": ["N 0.000 0.000 0.000", "Si -1.558 -0.900 0.633", "Si 1.558 -0.900 0.633", "Si 0.000 1.799 0.633", "Si 0.000 0.000 -1.918", "C -1.525 -0.881 2.497", "C 1.525 -0.881 2.497", "C 0.000 1.761 2.497", "C 1.534 2.646 -0.001", "C 3.058 0.005 -0.001", "C -1.524 -2.651 -0.001", "C -3.058 0.006 -0.001", "C -1.534 2.646 -0.001", "C 1.525 -2.651 -0.001", "C -1.532 -0.884 -2.502", "C 1.532 -0.885 -2.502", "C 0.000 1.769 -2.502"]}, "run_times": ["r²SCAN relaxation of the perfect crystal, in VASP (8 atoms): 614 s on 16 vCPUs (AMD EPYC).", "r²SCAN relaxation of a fault, with single points of it and of the perfect crystal, in VASP, 2 runs (18 to 42 atoms): 239 to 619 s each on 32 vCPUs (AMD EPYC, Intel Xeon).", "a search of a guest's sites and forms on the learned potential PET-MAD (216 atoms): 134 s on 16 vCPUs (AMD EPYC).", "r²SCAN runs of the wide cell without a guest, in VASP, 2 runs (216 atoms): 294 to 3,154 s each on 32 vCPUs (AMD EPYC, Intel Xeon).", "r²SCAN relaxation and single point of a guest at one site, in VASP, 6 runs (216 atoms): 2,316 to 3,393 s each on 32 vCPUs (AMD EPYC, Intel Xeon).", "HSE06 single points on r²SCAN's structures, in VASP, 4 runs (216 atoms): 1,169 to 1,506 s each on 32 vCPUs (AMD EPYC).", "PBEsol search for the perfect crystal's volume, in VASP (8 atoms): 41 s on 16 vCPUs (AMD EPYC).", "PBEsol single points on r²SCAN's structures, in VASP, 4 runs (216 atoms): 208 to 301 s each on 32 vCPUs (AMD EPYC, Intel Xeon)."]}